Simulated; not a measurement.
{"formula": "CaAu2F12", "space_group": "C2", "property": "Bader charges", "method": {"name": "r²SCAN+rVV10, with Bader's analysis of the density", "program": "our DFT code", "known_error": "In our tests on over 100 crystals, our DFT code's and VASP's mean charges of an element differed by 0.01 e in the median, and by about 0.3 e at most, in perchlorates, where our DFT code's match a calculation with all the electrons."}, "notes": ["Sites are numbered by element in the order of the structure's list, and are given only where an element's atoms differ by 0.05 e or more.", "A Bader charge is not an oxidation state: in a salt it's usually smaller, and in an alloy it also counts how the atoms share the space.", "Our own script averages the atoms' charges, and gives any maximum of the density on a bond between two like atoms of a non-metal or metalloid to those atoms.", "The values leave out spin–orbit coupling.", "The remaining notes are on the crystal's structure and ground state.", "In our tests on compounds of Rh, Ir, Pd, Pt or Au with oxygen or a halogen, the gap in r²SCAN+rVV10 was typically 30 to 50% narrower than HSE06's, which may itself be too wide."], "structure": {"cell": {"a": 5.104, "b": 8.717, "c": 9.591, "beta": 100.35}, "sites": [["Ca", "2a", 0, 0, 0], ["Au", "4c", 0.0849, 0.6629, 0.2642], ["F", "4c", 0.0921, 0.5033, 0.8614], ["F", "4c", 0.1221, 0.8126, 0.8616], ["F", "4c", 0.146, 0.1734, 0.8567], ["F", "4c", 0.1865, 0.6542, 0.6277], ["F", "4c", 0.2171, 0.0135, 0.6218], ["F", "4c", 0.2414, 0.32, 0.6213]], "relaxed_in": "r²SCAN+rVV10", "starting_structure": "a guess, made by putting other elements into another crystal's structure, and relaxing or resizing it with learned potentials"}, "values": {"mean_charges_e": {"Ca": 1.72, "Au": 2.21, "F": -0.51}, "charges_of_unlike_sites_e": {"F1": -0.6, "F2": -0.61, "F3": -0.6, "F4": -0.43, "F5": -0.42, "F6": -0.42}, "mean_basin_volumes_Å3": {"Ca": 11.9, "Au": 11.3, "F": 14.6}}, "ground_state": {"method": "r²SCAN+rVV10", "program": "our DFT code", "energy_above_hull_meV_per_atom": 0, "magnetic_order": "none"}, "notes_on_the_results": {"notes": ["The remaining notes are on the crystal's structure and ground state.", "The crystal's relaxation began in space group P1 with 15 atoms in the primitive cell, and ended within 0.03 Å of the higher symmetry of space group C2.", "An estimate puts this formula's other structure higher. It rests on a stored DFT result in our DFT code's r²SCAN, shifted by a fit to the scale of our DFT code's r²SCAN+rVV10. Only the shift depends on a structure that a learned potential relaxed."]}, "run_times": {"this_property": ["Our DFT code, r²SCAN+rVV10 single point with Bader charges (15 atoms, 224 k-points): 35 s on 16 vCPUs (AMD EPYC)."]}}